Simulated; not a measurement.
{"material": "Pnma NiSi(111) on Pnma PbBr₂(001)", "family": "metals on semiconductors and insulators", "design": {"substrate": "PbBr2", "film": "NiSi", "fit": 1}, "method": "One abrupt interface between two stoichiometric slabs in vacuum, at 0 K, with the film strained to the substrate. Indices are on the axes of each space group's standard setting. Each crystal was relaxed beforehand in r²SCAN+rVV10 in VASP. The learned potential PET-MAD ranked its faces and endings, and with D3 chose the arrangement, and but for magnetic metals and some other magnets set the film's thinning and inner displacements and each slab's far face, which DFT holds as they are. r²SCAN+rVV10 in our DFT code (PAW, 480 eV, dipole correction) relaxed up to 6 Å on each side of the interface, and the same atoms of each slab alone, for up to three pairs of endings. The values are those of the pair with the highest work of separation less the cost of its two cuts, which is the potential's less what the bare slabs gain in DFT. Band edges are those of the unstrained bulk crystals in HSE06, plus any spin–orbit shift, lined up by the atoms' potentials in each slab's middle, and followed to the interface along any field there. The spin–orbit shifts of PbBr₂ are HSE06's own, on that build. They're how far the whole zone's edges move, against the mean potential, when the coupling is turned on.", "check_against_measurements": {"summary": "The barriers were compared with published measurements on 249 pairs, whatever face was measured and with a pair's two barriers related by its measured gap, and were 0.45 eV off for electrons and 0.53 for holes (root mean square), with the largest misses on wide gaps. Their differences between two substrates under one metal beat predicting none, though for electrons only narrowly without the gaps of over 5 eV, but those between two metals on one substrate didn't: they were 0.44 eV off against 0.38, though 70% of those measured at 0.2 eV or more had the right sign. The works were compared with those of 62 pairs, mostly from liquid drops on ceramics or glass and then raised by 28% (the median by which the solid metals' calculated surface energies exceed their liquids' measured surface tensions), and were 0.76 J/m² too high on average, most of all on nitrides, SiC and diamond, and their differences were worse than predicting none (1.04 against 0.54 J/m²). The dipole is unchecked. Where two metals' barriers were calculated to differ by 0.65 eV or more, the measured difference was typically a third of that, so a ranking of metals is the calculation's, and may not hold in real contacts. The 25 electron barriers that were calculated at 0.6 eV or less, with 1.5 eV or more for holes, were 0.5 eV too low on average. About a fifth of the library was added after this comparison: most of its magnets, ordered alloys and semimetals, every crystal of over 24 atoms, and those with Pr, Nd or a noble gas. Eleven electron barriers with those metals, seven of them Cr's, were then 0.77 eV off, or 0.43 without Cr on BN, which was 2.2 eV too low. Three more were stopped unfinished.", "properties": {"electron barrier": {"bar": "missed, with an error in a change of substrate of 0.63 eV, against a bar of 0.40 and 1.31 for predicting no change", "least_change_taken_as_resolved": "0.65 eV"}, "hole barrier": {"bar": "missed, with an error in a change of substrate of 0.80 eV, against a bar of 0.40 and 1.71 for predicting no change", "least_change_taken_as_resolved": "0.8 eV"}}, "failed": {"a barrier's change between two metals on one substrate": "an error of 0.44 eV, against a bar of 0.40 and 0.38 for predicting no change", "work of separation": "an error in a change of 1.04 J/m², against a bar of 0.45 and 0.54 for predicting no change"}}, "known_limit": "Against measurements of liquid metals on crystals with a gap, this method's works of separation did worse than predicting no change. They are those of ideal, clean faces, and can be many times the measured ones, above all on diamond, SiC and nitrides.", "warnings": ["Nothing tests how far the two crystals would react in time, or whether this interface could be grown. Other faces, endings or oxygen contents can give very different values."], "caution": "Some of these results are doubtful; see the notes after them.", "substrate": {"formula": "PbBr2", "space_group": "Pnma", "lattice_lengths_A": [8.011, 4.732, 9.574], "face": "(001)", "cells_in_the_ending": 1, "outer_planes_before_relaxing": "Br, PbBr at 0.7 Å, PbBr at 2.4 Å", "on_the_relaxed_bare_face": "each element's outermost atom lies at a depth of 0.0 Å for Br and 0.9 Å for Pb", "hse06_gap_eV": 3.39, "r2scan_rvv10_gap_without_spin_orbit_coupling_eV": 3.55, "spin_orbit_coupling_included": true, "bare_ionisation_energy_eV": 6.88, "bare_electron_affinity_eV": 3.49}, "film": {"formula": "NiSi", "space_group": "Pnma", "lattice_lengths_A": [5.109, 3.329, 5.567], "face": "(111)", "cells_in_the_ending": 1, "outer_planes_before_relaxing": "Ni₂, NiSi at 1.1 Å, NiSi₂ at 1.4 Å, Si at 1.8 Å", "on_the_relaxed_bare_face": "each element's outermost atom lies at a depth of 0.0 Å for Ni and 0.7 Å for Si", "note": "The lattice lengths are the unstrained crystal's, and the bare levels the strained film's.", "bare_work_function_eV": 4.51}, "fit": "4 cells of NiSi(111) on 4 of PbBr₂(001), with [11-2] along [1-20], in 151.6 Å² and 256 atoms; the film is strained by +2.5% and −2.6% in the plane and +0.4% along its normal", "values": {"electron_barrier_eV": 0.84, "hole_barrier_eV": 2.56, "work_of_separation_J_per_m2": 0.85, "shortest_distance_across_A": 2.33, "interface_dipole_eV": 0.19}, "standard_errors": {}, "definitions": {"electron_barrier_eV": "The substrate's conduction edge less the Fermi level.", "hole_barrier_eV": "The Fermi level less the substrate's valence edge.", "work_of_separation_J_per_m2": "The energy to part the interface into two relaxed slabs, with the film still strained.", "shortest_distance_across_A": "The shortest distance between an atom of the substrate and one of the film.", "interface_dipole_eV": "How far joining raises the film's levels against the substrate's, from where a common vacuum level puts them."}, "search": ["the learned potential PET-MAD, with D3's dispersion, relaxed 48 placings of 3 pairs of endings, and has a work of separation of 0.93 J/m² for this one", "PbBr₂ ends, before relaxing and in one cell of its face, in Br, PbBr at 0.7 Å, PbBr at 2.4 Å", "NiSi ends, before relaxing and in one cell of its face, in Ni₂, NiSi at 1.1 Å, NiSi₂ at 1.4 Å, Si at 1.8 Å"], "other_endings": ["in the same DFT with NiSi ending in Ni, NiSi at 0.8 Å, NiSi₂ at 1.2 Å, Si at 1.5 Å (the cut goes through a plane of Ni₂, and leaves it partly filled, with Ni), which ranks 0.18 J/m² behind: electron barrier 0.90 eV, hole barrier 2.49 eV, dipole +0.41 eV and work of separation 0.59 J/m², with a bare work function of 4.79 eV for NiSi and Ni–Br nearest across (its joined cell's furthest atom, of Br, moved 0.56 Å)", "in the same DFT with NiSi ending in NiSi, NiSi₂ at 0.4 Å, Si at 0.8 Å, Ni₂ at 1.6 Å, which ranks 0.34 J/m² behind: electron barrier 0.93 eV, hole barrier 2.46 eV, dipole +0.45 eV and work of separation 0.52 J/m², with a bare work function of 4.87 eV for NiSi and Si–Br nearest across (its joined cell's furthest atom, of Pb, moved 1.11 Å)"], "bonding": "shortest distance across 2.33 Å (Ni–Br, the film's atom first); contacts within 1.17 times their covalent radii and 0.7 Å of both atoms' shortest: Ni–Br 6.6 per nm² at 2.33–2.82 Å, Ni–Pb 4.0 per nm² at 2.72–3.01 Å", "structure": {"cell_A": [[9.463, 8.011, 0.0], [-9.463, 8.011, 0.0], [0.0, 0.0, 44.8]], "symbols": "Br Pb Br Br Pb Br Br Pb Br Br Pb Br Br Pb Br Br Pb Br Br Pb Br Br Pb Br Br Pb Br Br Pb Br Br Pb Br Br Pb Br Br Pb Br Br Pb Br Br Pb Br Br Pb Br Br Pb Br Br Pb Br Br Pb Br Br Pb Br Br Pb Br Br Pb Br Br Pb Br Br Pb Br Br Pb Br Br Pb Br Br Pb Br Br Pb Br Br Pb Br Br Pb Br Br Pb Br Br Pb Br Si Ni Si Si Ni Si Ni Ni Si Ni Si Si Ni Si Ni Ni Si Ni Si Si Ni Si Ni Ni Si Ni Si Si Ni Si Ni Ni Si Ni Si Si Ni Si Ni Ni Si Ni Si Si Ni Si Ni Ni Si Ni Si Si Ni Si Ni Ni Si Ni Si Si Ni Si Ni Ni Si Ni Si Si Ni Si Ni Ni Si Ni Si Si Ni Si Ni Ni Si Ni Si Si Ni Si Ni Ni Si Ni Si Si Ni Si Ni Ni Si Ni Si Si Ni Si Ni Ni Si Ni Si Si Ni Si Ni Ni Si Ni Si Si Ni Si Ni Ni Si Ni Si Si Ni Si Ni Ni Si Ni Si Si Ni Si Ni Ni Si Ni Si Si Ni Si Ni Ni Si Ni Si Si Ni Si Ni Ni Si Ni Si Si Ni Si Ni Ni", "substrate_atoms": 96, "positions_from_the_learned_potential_A": [[-1.18, 7.85, 7.04], [5.92, 6.07, 7.98], [-3.55, 10.75, 7.69], [-1.18, 12.98, 9.46], [-1.19, 9.82, 9.29], [5.91, 7.79, 10.24], [-3.55, 11.87, 11.93], [-1.18, 13.89, 12.62], [-1.18, 9.15, 12.74], [5.91, 6.87, 14.24], [-3.55, 10.14, 14.36], [-1.18, 12.16, 15.04], [-1.18, 8.15, 16.72], [5.91, 6.14, 17.4], [-3.55, 10.88, 17.52], [-1.18, 13.16, 19.02], [-1.18, 9.89, 19.14], [5.9, 7.83, 19.85], [-3.72, 12.08, 21.61], [-1.43, 14.23, 22.13], [-1.16, 9.35, 22.26], [5.95, 6.83, 24.12], [-3.51, 10.02, 23.89], [-1.05, 12.02, 24.62], [-5.91, 7.85, 7.04], [1.19, 6.07, 7.98], [1.18, 2.74, 7.69], [3.55, 4.97, 9.46], [-5.92, 9.82, 9.29], [1.18, 7.79, 10.24], [1.18, 3.86, 11.93], [3.55, 5.88, 12.62], [-5.91, 9.15, 12.74], [1.18, 6.87, 14.24], [1.18, 2.13, 14.36], [3.55, 4.15, 15.04], [-5.91, 8.15, 16.72], [1.18, 6.14, 17.4], [1.18, 2.87, 17.52], [3.55, 5.14, 19.02], [-5.91, 9.89, 19.14], [1.22, 7.88, 19.88], [1.19, 4.18, 21.59], [3.53, 6.2, 22.08], [-6.07, 9.15, 22.63], [1.24, 7.18, 24.15], [0.96, 2.21, 24.2], [3.29, 4.42, 24.56], [3.55, 7.85, 7.04], [1.19, 14.08, 7.98], [1.18, 10.75, 7.69], [3.55, 12.98, 9.46], [3.54, 9.82, 9.29], [-8.28, 7.79, 10.24], [1.18, 11.87, 11.93], [-5.91, 5.88, 12.62], [3.55, 9.15, 12.74], [1.18, 14.88, 14.24], [1.18, 10.14, 14.36], [3.55, 12.16, 15.04], [3.55, 8.15, 16.72], [1.18, 14.15, 17.4], [1.18, 10.88, 17.52], [-5.91, 5.14, 19.02], [3.55, 9.89, 19.14], [-8.22, 7.89, 19.84], [1.19, 12.37, 21.68], [-5.92, 6.06, 21.84], [3.74, 9.37, 22.32], [0.58, 14.99, 24.37], [1.82, 10.12, 24.65], [3.41, 12.72, 24.45], [8.29, 7.85, 7.04], [-3.54, 6.07, 7.98], [5.91, 10.75, 7.69], [-1.18, 4.97, 9.46], [-1.19, 1.81, 9.29], [-3.55, 7.79, 10.24], [-3.55, 3.86, 11.93], [-1.18, 5.88, 12.62], [-1.18, 1.14, 12.74], [-3.55, 6.87, 14.24], [5.91, 10.14, 14.36], [-1.18, 4.15, 15.04], [8.28, 8.15, 16.72], [-3.55, 6.14, 17.4], [5.91, 10.88, 17.52], [-1.18, 5.14, 19.02], [-1.18, 1.88, 19.14], [-3.6, 7.89, 19.87], [-3.49, 4.32, 21.71], [-1.1, 6.07, 22.12], [-1.25, 1.25, 22.21], [-3.25, 7.11, 24.23], [5.84, 10.13, 24.48], [-1.07, 4.32, 24.69], [3.68, 12.69, 37.76], [-6.12, 6.91, 37.56], [3.27, 9.23, 37.53], [-2.56, 4.97, 37.47], [2.01, 11.28, 37.25], [6.16, 9.55, 37.09], [4.38, 10.9, 36.4], [-4.36, 5.44, 36.09], [-6.29, 6.78, 35.35], [-1.96, 5.07, 35.13], [2.61, 11.56, 35.03], [3.81, 9.11, 34.94], [6.01, 9.58, 34.74], [-3.88, 3.84, 34.57], [-5.76, 5.17, 33.84], [-5.02, 7.72, 33.58], [-2.19, 5.01, 32.87], [4.48, 9.29, 32.65], [1.93, 13.75, 32.5], [3.19, 11.37, 32.44], [-4.1, 3.81, 32.28], [-4.52, 6.08, 32.07], [-6.43, 7.38, 31.36], [1.41, 11.94, 31.11], [4.23, 9.23, 30.39], [3.83, 11.53, 30.19], [-3.44, 3.97, 30.01], [2.52, 13.56, 29.93], [-4.74, 6.03, 29.8], [1.92, 10.32, 29.62], [-2.34, 5.6, 28.88], [5.52, 10.12, 28.7], [3.6, 11.49, 27.91], [-6.32, 5.77, 27.71], [-4.08, 6.18, 27.45], [-2.89, 3.74, 27.48], [1.71, 10.19, 27.38], [1.34, 12.46, 27.16], [4.18, 9.76, 26.59], [-4.63, 4.33, 26.25], [1.31, 6.68, 37.76], [0.98, 8.91, 37.56], [0.91, 3.22, 37.53], [4.54, 6.98, 37.47], [-0.36, 5.27, 37.25], [3.79, 3.54, 37.09], [2.01, 4.89, 36.4], [2.74, 7.44, 36.09], [0.81, 8.78, 35.35], [5.14, 7.07, 35.13], [0.25, 5.55, 35.03], [1.45, 3.1, 34.94], [3.64, 3.58, 34.74], [3.22, 5.84, 34.57], [1.34, 7.17, 33.84], [2.08, 9.73, 33.58], [4.91, 7.01, 32.87], [2.11, 3.29, 32.65], [-0.44, 7.74, 32.5], [0.82, 5.36, 32.44], [3.0, 5.81, 32.28], [2.58, 8.09, 32.07], [0.67, 9.38, 31.37], [-0.94, 5.91, 31.08], [1.87, 3.24, 30.4], [1.45, 5.51, 30.12], [3.65, 5.99, 29.99], [0.17, 7.54, 29.94], [2.35, 8.04, 29.78], [-0.44, 4.28, 29.52], [4.71, 7.64, 28.81], [3.14, 4.11, 28.68], [1.27, 5.45, 27.8], [0.76, 7.75, 27.7], [2.94, 8.12, 27.36], [4.19, 5.76, 27.46], [-0.65, 4.2, 27.25], [-1.05, 6.49, 27.16], [1.97, 3.71, 26.48], [2.5, 6.3, 26.1], [8.41, 8.69, 37.76], [-1.39, 2.91, 37.56], [-1.46, 13.24, 37.53], [-7.29, 8.98, 37.47], [6.74, 7.27, 37.25], [1.43, 13.55, 37.09], [-0.35, 14.9, 36.4], [0.38, 1.44, 36.09], [-1.56, 2.78, 35.35], [-6.69, 9.07, 35.13], [7.34, 7.55, 35.03], [-0.92, 13.12, 34.94], [1.27, 13.59, 34.74], [-8.61, 7.84, 34.57], [-1.03, 1.16, 33.84], [-0.29, 3.72, 33.58], [-6.92, 9.02, 32.87], [-0.25, 13.3, 32.65], [6.66, 9.74, 32.5], [7.92, 7.37, 32.44], [-8.83, 7.81, 32.28], [0.21, 2.08, 32.07], [-1.67, 3.38, 31.36], [6.15, 7.93, 31.08], [-0.48, 13.25, 30.37], [8.54, 7.5, 30.12], [-8.19, 7.95, 30.0], [7.3, 9.55, 29.94], [0.01, 2.01, 29.78], [6.62, 6.29, 29.55], [-7.05, 9.59, 28.93], [0.75, 14.17, 28.58], [8.28, 7.42, 27.8], [-1.56, 1.74, 27.67], [0.67, 2.15, 27.43], [-7.52, 7.8, 27.48], [6.38, 6.23, 27.3], [6.03, 8.53, 27.08], [-0.49, 13.67, 26.41], [0.16, 0.27, 26.25], [-3.42, 10.69, 37.76], [5.71, 4.91, 37.56], [-3.82, 7.23, 37.53], [-0.19, 10.98, 37.47], [-5.09, 9.28, 37.25], [-0.94, 7.54, 37.09], [-2.72, 8.89, 36.4], [-1.99, 11.45, 36.09], [5.54, 4.78, 35.35], [0.41, 11.07, 35.13], [-4.49, 9.55, 35.03], [-3.28, 7.11, 34.94], [-1.09, 7.58, 34.74], [-1.51, 9.85, 34.57], [-3.39, 11.18, 33.84], [-2.66, 13.73, 33.58], [0.18, 11.02, 32.87], [-2.62, 7.29, 32.65], [4.29, 3.73, 32.5], [-3.91, 9.37, 32.44], [-1.73, 9.81, 32.28], [-2.16, 12.09, 32.07], [5.41, 5.39, 31.36], [-5.67, 9.93, 31.11], [-2.85, 7.24, 30.39], [-3.27, 9.53, 30.14], [-1.08, 9.95, 29.99], [-4.56, 11.55, 29.96], [-2.37, 12.03, 29.83], [-5.16, 8.3, 29.61], [0.01, 11.6, 28.88], [-1.61, 8.12, 28.65], [-3.43, 9.51, 27.77], [-3.98, 11.79, 27.73], [-1.79, 12.33, 27.61], [-0.51, 9.74, 27.41], [-5.31, 8.18, 27.39], [-5.76, 10.42, 27.17], [-2.79, 7.76, 26.46], [-2.2, 10.59, 26.23]], "relaxed_positions_A": [[-1.18, 7.85, 7.04], [5.92, 6.07, 7.98], [-3.55, 10.75, 7.69], [-1.18, 12.98, 9.46], [-1.19, 9.82, 9.29], [5.91, 7.79, 10.24], [-3.55, 11.87, 11.93], [-1.18, 13.89, 12.62], [-1.18, 9.15, 12.74], [5.91, 6.87, 14.24], [-3.55, 10.14, 14.36], [-1.18, 12.16, 15.04], [-1.18, 8.15, 16.72], [5.91, 6.14, 17.4], [-3.55, 10.88, 17.52], [-1.18, 13.16, 19.02], [-1.18, 9.89, 19.14], [5.91, 7.83, 19.81], [-3.67, 12.04, 21.56], [-1.38, 14.23, 22.09], [-1.13, 9.37, 22.27], [5.91, 6.83, 23.96], [-3.47, 10.06, 23.81], [-1.02, 12.05, 24.66], [-5.91, 7.85, 7.04], [1.19, 6.07, 7.98], [1.18, 2.74, 7.69], [3.55, 4.97, 9.46], [-5.92, 9.82, 9.29], [1.18, 7.79, 10.24], [1.18, 3.86, 11.93], [3.55, 5.88, 12.62], [-5.91, 9.15, 12.74], [1.18, 6.87, 14.24], [1.18, 2.13, 14.36], [3.55, 4.15, 15.04], [-5.91, 8.15, 16.72], [1.18, 6.14, 17.4], [1.18, 2.87, 17.52], [3.55, 5.14, 19.02], [-5.91, 9.89, 19.14], [1.21, 7.88, 19.86], [1.16, 4.13, 21.53], [3.58, 6.27, 22.1], [-5.99, 9.17, 22.51], [1.26, 7.14, 24.11], [1.0, 2.24, 24.03], [3.29, 4.37, 24.54], [3.55, 7.85, 7.04], [1.19, 14.08, 7.98], [1.18, 10.75, 7.69], [3.55, 12.98, 9.46], [3.54, 9.82, 9.29], [-8.28, 7.79, 10.24], [1.18, 11.87, 11.93], [-5.91, 5.88, 12.62], [3.55, 9.15, 12.74], [1.18, 14.88, 14.24], [1.18, 10.14, 14.36], [3.55, 12.16, 15.04], [3.55, 8.15, 16.72], [1.18, 14.15, 17.4], [1.18, 10.88, 17.52], [-5.91, 5.14, 19.02], [3.55, 9.89, 19.14], [-8.24, 7.89, 19.83], [1.19, 12.35, 21.65], [-5.94, 6.04, 21.83], [3.77, 9.37, 22.24], [0.6, 15.08, 24.3], [1.99, 10.04, 24.75], [3.42, 12.7, 24.42], [8.29, 7.85, 7.04], [-3.54, 6.07, 7.98], [5.91, 10.75, 7.69], [-1.18, 4.97, 9.46], [-1.19, 1.81, 9.29], [-3.55, 7.79, 10.24], [-3.55, 3.86, 11.93], [-1.18, 5.88, 12.62], [-1.18, 1.14, 12.74], [-3.55, 6.87, 14.24], [5.91, 10.14, 14.36], [-1.18, 4.15, 15.04], [8.28, 8.15, 16.72], [-3.55, 6.14, 17.4], [5.91, 10.88, 17.52], [-1.18, 5.14, 19.02], [-1.18, 1.88, 19.14], [-3.58, 7.89, 19.84], [-3.49, 4.33, 21.67], [-1.11, 6.04, 22.14], [-1.29, 1.28, 22.17], [-3.24, 7.14, 24.27], [5.85, 10.14, 24.53], [-1.05, 4.32, 24.61], [3.69, 12.69, 37.8], [-6.1, 6.91, 37.6], [3.29, 9.23, 37.57], [-2.54, 4.98, 37.51], [2.03, 11.28, 37.29], [6.17, 9.55, 37.13], [4.4, 10.9, 36.43], [-4.34, 5.44, 36.12], [-6.27, 6.78, 35.39], [-1.94, 5.07, 35.17], [2.63, 11.56, 35.07], [3.83, 9.11, 34.98], [6.02, 9.59, 34.78], [-3.86, 3.84, 34.61], [-5.74, 5.17, 33.88], [-5.01, 7.73, 33.62], [-2.18, 5.01, 32.91], [4.49, 9.3, 32.69], [1.94, 13.75, 32.54], [3.2, 11.37, 32.48], [-4.08, 3.81, 32.32], [-4.51, 6.09, 32.11], [-6.42, 7.38, 31.39], [1.42, 11.94, 31.14], [4.23, 9.24, 30.42], [3.84, 11.54, 30.21], [-3.44, 3.97, 30.02], [2.52, 13.56, 29.95], [-4.74, 6.04, 29.82], [1.93, 10.32, 29.66], [-2.38, 5.6, 28.84], [5.51, 10.12, 28.72], [3.56, 11.45, 27.92], [-6.36, 5.74, 27.73], [-4.15, 6.14, 27.44], [-2.89, 3.69, 27.45], [1.67, 10.14, 27.45], [1.33, 12.42, 27.17], [4.17, 9.71, 26.63], [-4.66, 4.26, 26.28], [1.33, 6.69, 37.8], [1.0, 8.92, 37.6], [0.92, 3.23, 37.57], [4.56, 6.98, 37.51], [-0.34, 5.27, 37.29], [3.81, 3.54, 37.13], [2.03, 4.89, 36.43], [2.76, 7.45, 36.12], [0.82, 8.79, 35.39], [5.16, 7.07, 35.17], [0.26, 5.55, 35.07], [1.46, 3.11, 34.98], [3.66, 3.58, 34.78], [3.23, 5.84, 34.61], [1.35, 7.17, 33.88], [2.09, 9.73, 33.62], [4.92, 7.02, 32.91], [2.13, 3.29, 32.69], [-0.42, 7.74, 32.54], [0.84, 5.37, 32.48], [3.02, 5.81, 32.32], [2.59, 8.09, 32.11], [0.68, 9.38, 31.4], [-0.94, 5.91, 31.12], [1.86, 3.24, 30.42], [1.46, 5.52, 30.13], [3.66, 5.98, 30.01], [0.17, 7.55, 29.98], [2.36, 8.04, 29.81], [-0.45, 4.29, 29.56], [4.7, 7.64, 28.83], [3.14, 4.11, 28.7], [1.26, 5.4, 27.8], [0.78, 7.71, 27.76], [2.94, 8.06, 27.35], [4.18, 5.74, 27.44], [-0.65, 4.16, 27.32], [-1.0, 6.48, 27.18], [1.96, 3.64, 26.51], [2.48, 6.25, 26.08], [8.43, 8.69, 37.8], [-1.37, 2.91, 37.6], [-1.44, 13.24, 37.57], [-7.27, 8.98, 37.51], [6.76, 7.28, 37.29], [1.44, 13.56, 37.13], [-0.34, 14.91, 36.43], [0.39, 1.44, 36.12], [-1.54, 2.78, 35.39], [-6.67, 9.07, 35.17], [7.36, 7.56, 35.07], [-0.9, 13.12, 34.98], [1.29, 13.59, 34.78], [-8.59, 7.85, 34.61], [-1.01, 1.17, 33.88], [-0.27, 3.72, 33.62], [-6.91, 9.02, 32.91], [-0.24, 13.3, 32.69], [6.68, 9.74, 32.54], [7.93, 7.37, 32.48], [-8.81, 7.82, 32.32], [0.22, 2.08, 32.11], [-1.67, 3.38, 31.38], [6.15, 7.94, 31.12], [-0.47, 13.25, 30.39], [8.55, 7.52, 30.16], [-8.18, 7.95, 30.02], [7.3, 9.55, 29.96], [0.01, 2.02, 29.8], [6.64, 6.31, 29.62], [-7.08, 9.59, 28.93], [0.74, 14.15, 28.61], [8.27, 7.39, 27.84], [-1.6, 1.72, 27.7], [0.62, 2.11, 27.41], [-7.55, 7.77, 27.45], [6.37, 6.2, 27.42], [6.03, 8.5, 27.08], [-0.5, 13.63, 26.46], [0.1, 0.24, 26.26], [-3.4, 10.69, 37.8], [5.73, 4.91, 37.6], [-3.81, 7.23, 37.57], [-0.18, 10.99, 37.51], [-5.07, 9.28, 37.29], [-0.93, 7.55, 37.13], [-2.7, 8.9, 36.43], [-1.97, 11.45, 36.12], [5.56, 4.78, 35.39], [0.42, 11.08, 35.17], [-4.47, 9.56, 35.07], [-3.27, 7.11, 34.98], [-1.08, 7.58, 34.78], [-1.5, 9.85, 34.61], [-3.38, 11.18, 33.88], [-2.64, 13.74, 33.62], [0.19, 11.02, 32.91], [-2.6, 7.29, 32.69], [4.31, 3.74, 32.54], [-3.9, 9.37, 32.48], [-1.71, 9.82, 32.32], [-2.14, 12.1, 32.11], [5.41, 5.39, 31.4], [-5.67, 9.93, 31.15], [-2.86, 7.24, 30.41], [-3.27, 9.54, 30.16], [-1.07, 9.94, 30.01], [-4.56, 11.55, 29.99], [-2.38, 12.03, 29.87], [-5.16, 8.32, 29.64], [-0.03, 11.59, 28.88], [-1.61, 8.12, 28.69], [-3.47, 9.47, 27.8], [-4.01, 11.77, 27.74], [-1.84, 12.31, 27.62], [-0.51, 9.66, 27.36], [-5.35, 8.14, 27.45], [-5.76, 10.38, 27.17], [-2.78, 7.7, 26.54], [-2.22, 10.55, 26.27]], "largest_force_eV_per_A": 0.038}, "notes_on_the_results": {"warnings": ["The comparison with measurements had no search of the whole zone, and took every spin–orbit shift from r²SCAN, so it doesn't test how the edges of PbBr₂ are found here."]}, "run_times": ["structure search with the learned potential PET-MAD and D3 (256 atoms): 572 s on 16 vCPUs (Intel Xeon).", "r²SCAN+rVV10 potentials and edges of a bulk crystal in our DFT code (12 atoms): 5 s on 16 vCPUs (AMD EPYC).", "HSE06 band edges of a bulk crystal in our DFT code (12 atoms): 11 s on 16 vCPUs (AMD EPYC).", "r²SCAN+rVV10 relaxation of a slab in our DFT code, 7 runs (96 to 256 atoms): 32 to 1,478 s each on 16 vCPUs (AMD EPYC, Intel Xeon).", "r²SCAN+rVV10 single point of a slab in our DFT code, 3 runs (256 atoms): 798 to 1,318 s each on 60 vCPUs (Intel Xeon).", "r²SCAN+rVV10 single point of a slab in our DFT code, 4 runs (96 to 160 atoms): 111 to 402 s each on 16 vCPUs (AMD EPYC).", "HSE06 band edges of PbBr₂, at listed points and over the zone, in our DFT code (12 atoms): 16 s on 16 vCPUs (AMD EPYC).", "HSE06 band edges of PbBr₂ over the zone, without and with spin–orbit coupling, each started from r²SCAN, in our DFT code (12 atoms): 86 s on 16 vCPUs (Intel Xeon)."]}